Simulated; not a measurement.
{"reaction": "MoO2I2 + NH3 → Mo(NH2O)(OH)I2", "what": "[3+2] addition in the gas: the H–NH2 bond of NH3 splits between two oxo ligands, which reduces the Mo.", "about": "One reaction of two uncharged molecules in the gas. The first is a precursor for atomic layer or chemical vapour deposition, a fragment of one or the product of its earlier exchanges, and the other a co-reactant, etchant, by-product or radical that it may meet. Such reactions run where doses overlap, and are only analogues of those on a surface. The reaction was listed by rule, so the same pair may react faster in another way, and its molecules may never have been made. Each is taken as a monomer, though some, such as BH3 and many of Al's, dimerise. Formulas show which atoms are joined, and no multiple bonds.", "method": {"program": "PySCF 2.15.1, in Gaussian basis sets with density fitting. Elements beyond Kr have scalar-relativistic core potentials, and lighter ones no relativity.", "search": "The learned potential OrbMol-v2 searched each molecule's shapes, conformers and spins. It sought the path from random guesses with the bonds half made, and by drawing the free molecules together, and followed each saddle down on both sides. Isomers of one complex are taken to interconvert freely.", "structures": "The lowest few forms of each molecule and the lowest path's saddles were relaxed in ωB97X-D3(BJ), in def2-TZVP with def2-SVP on C and H. So were that path's intermediates, and the reactants' complex and the deepest one where the potential binds them by over 34 kJ/mol, in one whole spin. That functional also gave the harmonic vibrations (by finite differences), the dipoles, the Mayer bond orders and the Hirshfeld charges, whose free atoms are spherical, spin-restricted Hartree–Fock ones.", "energies": "Single points on those structures in def2-TZVPD, with no counterpoise correction. ωB97M-V is the main method, and each molecule has the spin that is lowest in it. Open shells are unrestricted, and so is a singlet saddle, pair's complex or molecule with a partly filled d shell, where ωB97X-D3(BJ) finds that lower. Those states were tested for stability only in that functional, from which the others start. The d⁰ molecules of Cr, Ru and Os were tested too, unless a doubt says otherwise, but are taken as open shells only where all four functionals prefer that by 8 kJ/mol or more, since exact exchange favours it. Other singlet molecules are restricted and untested. r²SCAN has no exact exchange, and usually puts barriers too low. Spin–orbit coupling is left out, but for the levels of free O, OH and halogen atoms, which are from separate first-order PBE0 runs in our DFT code.", "CCSD(T)": "On restricted Hartree–Fock orbitals with a frozen core, in def2-TZVPP, plus MP2's change on going to def2-QZVPP. It isn't extrapolated to a complete basis. Transition metals' outer s and p shells, and the d shells of Ga to Br and In to I, are correlated in these valence bases with no counterpoise correction, which overbinds their saddles and complexes (by up to 26 kJ/mol, or 39%, in a few tests in MP2).", "thermal_terms": "Ideal gases at 1 bar, of rigid rotors with unscaled harmonic vibrations, each in one conformer. The entropy of modes under about 100 cm⁻¹ is damped by Grimme's formula. All the methods share these terms.", "rates": "Transition-state theory from the free reactants over each saddle, with Eckart's tunnelling. That is in series with their meeting, as hard spheres 5 Å across, and with the products' parting, by detailed balance with such a meeting (or for a single product, with its falling apart at kT/h). They're forward rates, in the limit of high pressure, with any complex in a steady state. An error of 10 kJ/mol changes one eightfold at 300 °C. The shared entropies' error can be tenfold too, and isn't in the spread."}, "known_errors": ["Against measurements on small molecules, ωB97M-V missed three of our five marks. Its reaction enthalpies are off by 7 kJ/mol on average (8%) in 27 cases with no transition metal, which passed, and by 20 (24%) in 14 with one, which missed. Its 16 rates of abstraction are off threefold on average, which passed. Its 12 other rates are off twentyfold, and their changes between like cases by 106%, which missed. The worst are its only two of transition metals: Ti(NMe2)4 with NH3 is ten million times too slow, for no known reason, and Fe(CO)4 with H2, which changes spin, 20,000 times too fast. Its 20 activation energies are off by 7 kJ/mol (42%), which missed. In that order CCSD(T), which lacks that Ti case, is off by 6%, 16%, elevenfold, eightfold and 21%. Four more cases have no calculated rate. Nearly all the rates are of silanes and germanes, and none is of Mo, W, Ru, Rh or Ir, nor of an exchange between centres, a silylation, an addition to an oxo or a transfer of O.", "In 47 random cases with a rate, most of them small, a separate search from other random starts gave one over ten times higher in 1 (2%), by 300,000 times, and over ten times lower in 2.", "DFT refines only the potential's lowest saddle for a stage, unless that fails. "], "molecules": {"MoO2I2": {"spin": "singlet", "charges_e": ["Mo +0.75"], "dipole_D": 1.74, "symmetry_number": 2}, "NH3": {"spin": "singlet", "reacting_bonds": ["H–N 1.01 Å, order 1.00"], "dipole_D": 1.7, "symmetry_number": 3}, "Mo(NH2O)(OH)I2": {"spin": "triplet", "other_spins_over_it_kJ_mol": {"singlet, as one determinant that mixes spins (⟨S²⟩ is 0.94 in ωB97M-V), so the pure spin's gap can be twice this": {"ωB97M-V": 34.2, "PW6B95-D3(BJ)": 31.1, "PBE0-D3(BJ)": 34.6, "r²SCAN-D4": 40.9}}, "reacting_bonds": ["H–O 0.97 Å, order 0.93", "N–O 1.41 Å, order 0.95"], "charges_e": ["Mo +0.57", "N -0.10"], "dipole_D": 4.82, "symmetry_number": 1}}, "the_parted_bond_in_the_product": "H–N 3.88 Å, order 0.00", "reaction_enthalpy_at_298_K_kJ_mol": {"ωB97M-V": 153.7, "PW6B95-D3(BJ)": 175.9, "PBE0-D3(BJ)": 166.0, "r²SCAN-D4": 212.7, "CCSD(T)": 217.1, "range": "63.4 kJ/mol, 34% of their mean size", "signs": "agree"}, "of_which_zero_point_kJ_mol": 12.0, "reaction_entropy_at_298_K_J_mol_K": -130.6, "ωB97M-V_reaction_free_energy_at_1_bar_kJ_mol": {"100 °C": 202.8, "200 °C": 216.4, "300 °C": 229.9, "400 °C": 243.2}, "paths": [{"whole_spin": "singlet", "tries": 240, "path": "The lowest found, which DFT didn't confirm whole, so it has no rate. A lower one may exist.", "stages": [{"no_saddle_in_DFT": "The potential has one between the reactants' complex and the product. DFT converged one from it, but its descents didn't reach those minima.", "electronic_energy_of_the_potentials_saddle_over_the_free_reactants_kJ_mol": {"ωB97M-V": 348.1, "PW6B95-D3(BJ)": 348.4, "PBE0-D3(BJ)": 332.5, "r²SCAN-D4": 341.7, "range": "15.9 kJ/mol, 5% of their mean size", "signs": "agree"}}], "lowest_complexes_found": [{"what": "the reactants' complex", "enthalpy_over_the_free_reactants_at_298_K_kJ_mol": {"ωB97M-V": -62.6, "PW6B95-D3(BJ)": -56.0, "PBE0-D3(BJ)": -60.9, "r²SCAN-D4": -56.7, "range": "6.6 kJ/mol, 11% of their mean size", "signs": "agree"}, "entropy_at_298_K_J_mol_K": -144.8, "parting": ["H–N 1.02 Å, order 0.95"], "forming": ["H–O 2.81 Å, order 0.00", "N–O 2.70 Å, order 0.00"], "other_bonds_between_the_two": ["Mo–N 2.28 Å, order 0.44"], "charge_on_the_first_reactants_atoms_e": -0.27}]}, {"whole_spin": "triplet", "tries": 192, "path": "The lowest found. A lower one may exist.", "stages": [{"saddle_between": "the reactants' complex and an intermediate that of the reacting bonds has only the old H–N and the new N–O, by descents in DFT", "imaginary_mode_cm-1": "1059i", "enthalpy_over_the_free_reactants_at_298_K_kJ_mol": {"ωB97M-V": 256.7, "PW6B95-D3(BJ)": 266.5, "PBE0-D3(BJ)": 255.5, "r²SCAN-D4": 272.5, "CCSD(T)": 299.1, "range": "43.6 kJ/mol, 16% of their mean size", "signs": "agree"}, "of_which_zero_point_kJ_mol": 6.7, "entropy_at_298_K_J_mol_K": -123.8, "parting": ["H–N 1.03 Å, order 0.92"], "forming": ["H–O 4.13 Å, order 0.00", "N–O 1.66 Å, order 0.64"], "other_bonds_between_the_two": ["I–H 2.61 Å, order 0.14"], "charge_on_the_first_reactants_atoms_e": -0.5, "spin_on_them": 1.69, "structure_Å": "Mo 0.00 0.00 0.00; I -2.12 1.48 -0.31; I -0.25 -0.92 2.48; O 0.07 -1.19 -1.16; O 1.50 1.11 0.26; N 2.59 0.77 1.47; H 2.06 0.24 2.17; H 3.34 0.25 1.03; H 2.89 1.69 1.80"}, {"saddle_between": "an intermediate that of the reacting bonds has only the old H–N and the new N–O and the product, by descents in DFT", "imaginary_mode_cm-1": "420i", "enthalpy_over_the_free_reactants_at_298_K_kJ_mol": {"ωB97M-V": 263.6, "PW6B95-D3(BJ)": 282.8, "PBE0-D3(BJ)": 265.9, "r²SCAN-D4": 306.2, "CCSD(T)": 320.1, "range": "56.5 kJ/mol, 20% of their mean size", "signs": "agree"}, "of_which_zero_point_kJ_mol": 5.5, "entropy_at_298_K_J_mol_K": -142.6, "parting": ["H–N 1.17 Å, order 0.67"], "forming": ["H–O 1.36 Å, order 0.33", "N–O 1.40 Å, order 1.02"], "charge_on_the_first_reactants_atoms_e": -0.48, "spin_on_them": 1.94, "structure_Å": "Mo 0.00 0.00 0.00; I 0.04 2.31 -1.17; I -2.19 -1.18 0.72; O 1.35 -1.07 -0.38; O 0.96 0.33 1.73; N 2.16 -0.40 1.78; H 2.10 -0.93 0.75; H 2.94 0.24 1.89; H 2.12 -1.03 2.59"}]}], "rates": {"whole_spin": "triplet", "°C": [100, 200, 300, 400], "log10_rate_constant_cm3_per_molecule_and_s": {"ωB97M-V": [-50.8, -42.9, -37.8, -34.2], "PW6B95-D3(BJ)": [-53.5, -45.0, -39.5, -35.6], "PBE0-D3(BJ)": [-51.1, -43.2, -38.0, -34.3], "r²SCAN-D4": [-56.8, -47.6, -41.7, -37.5], "CCSD(T)": [-58.7, -49.2, -42.9, -38.5], "range": [7.9, 6.3, 5.1, 4.3]}, "ωB97M-V_log10_chance_per_collision": [-41.5, -33.7, -28.6, -25.0], "ωB97M-V_limited_at_300_°C_by": "a saddle", "ωB97M-V_tunnelling_factor_at_the_highest_saddle": [1.1, 1.1, 1.0, 1.0]}, "doubts": ["A single product has to lose its energy in collisions, so at a reactor's low pressure the rate can be far lower, or the product may fall apart in another way.", "Some of these results are doubtful; see the notes after them."], "notes_on_the_results": {"doubts": ["On the potential the singlet saddle's descent towards the products stops in a strained form, about 81 kJ/mol over them. The way between the two wasn't sought, so the barrier may be higher.", "On the potential the triplet saddle's descent towards the reactants stops in a strained form, about 23 kJ/mol over them. The way between the two wasn't sought, so the barrier may be higher.", "On the potential the triplet saddle's descent towards the products stops in a strained form, about 81 kJ/mol over them. The way between the two wasn't sought, so the barrier may be higher.", "The rate is the triplet path's, which the reactants in their lowest spins can reach only by a change of spin. That crossing wasn't calculated, and can make it far slower."]}, "run_times": ["search over shapes, conformers and spins, with the learned potential OrbMol-v2, 3 runs (4 to 9 atoms): 12 to 57 s each on 4 vCPUs (AMD EPYC).", "ωB97X-D3(BJ) relaxations and vibrations, and single points in four functionals, in PySCF (5 atoms): 438 s on 8 vCPUs (AMD EPYC).", "ωB97X-D3(BJ) relaxations and vibrations, and single points in four functionals, in PySCF (4 atoms): 16 s on 4 vCPUs (AMD EPYC).", "ωB97X-D3(BJ) relaxations and vibrations, and single points in four functionals, in PySCF (9 atoms): 3,426 s on 16 vCPUs (AMD EPYC).", "search for a reaction's path, with the learned potential OrbMol-v2, 4 runs (9 atoms): 119 to 418 s each on 16 vCPUs (AMD EPYC).", "ωB97X-D3(BJ) saddle search and vibrations, and single points in four functionals, in PySCF, 3 runs (9 atoms): 2,326 to 7,923 s each on 8 vCPUs (AMD EPYC, Intel Xeon).", "ωB97X-D3(BJ) relaxation of a complex, its vibrations, and single points in four functionals, in PySCF (9 atoms): 753 s on 8 vCPUs (Intel Xeon).", "CCSD(T) in a triple-zeta basis, and MP2 in that and a quadruple-zeta one, in PySCF, 3 runs (9 atoms): 11,182 to 12,950 s each on 32 vCPUs (AMD EPYC, Intel Xeon).", "CCSD(T) in a triple-zeta basis, and MP2 in that and a quadruple-zeta one, in PySCF (5 atoms): 1,362 s on 8 vCPUs (AMD EPYC).", "CCSD(T) in a triple-zeta basis, and MP2 in that and a quadruple-zeta one, in PySCF (4 atoms): 8 s on 4 vCPUs (AMD EPYC)."]}